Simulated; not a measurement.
{"formula": "Eu2PdZn", "space_group": "Pmc2_1", "property": "magnetic ground state among collinear orders", "method": {"name": "r²SCAN", "program": "dft", "known_error": "On compounds whose moments are Eu's in our tests, it told rightly whether a magnet has a net moment or is an antiferromagnet in 40 of 65, gave a net moment to 25 of the 51 antiferromagnets, and gave moments to all 6 that have no magnetic order. Its competing phases and elements may have used any of our builds. Put on one zero, their energies agreed within 0.13 meV per atom in nine of ten, but about one magnetic run in fifty ended in another state."}, "notes": ["The moments are spins alone, and a site's is that within a sphere whose radius is about 0.4 of its atom's shortest bond.", "A label such as Eu1 counts that element's sites, in the structure's order.", "The polarisation is averaged over about 0.1 eV.", "Eu's filled 4f levels lie too high, and can add states of one spin at the Fermi level, so the polarisation may be far too large.", "r²SCAN puts Eu's filled 4f levels too high, which narrows the gap of a compound of divalent Eu or closes it, and its volume can be 5% too small.", "r²SCAN can choose the wrong magnetic order in a metal."], "caution": "Some of these results are doubtful; see the notes after them.", "values": {"magnetic_order": "ferromagnetic", "kind_of_order_is_decided_in_this_method": true, "net_moment_μB_per_formula_unit": 14.64, "magnetisation_T": 1.62, "site_moments_μB": {"Eu1": 6.88, "Eu2": 6.87, "Pd": -0.06}, "spin_polarisation_at_fermi_level_percent": 23, "list_of_orders": [{"order": "parallel spins", "energy_meV_per_magnetic_atom": 0}, {"order": "spins opposed in none of the Eu1–Eu2 pairs at 3.82 Å, none at 3.89 Å, all at 3.96 Å and none of the Eu2–Eu2 pairs at 4.23 Å", "energy_meV_per_magnetic_atom": 14.0}, {"order": "spins opposed in all of the Eu1–Eu2 pairs at 3.82 Å, none at 3.89 Å, none at 3.96 Å and all of the Eu2–Eu2 pairs at 4.23 Å", "energy_meV_per_magnetic_atom": 20}]}, "structure": {"cell": {"a": 4.413, "b": 5.99, "c": 7.962}, "sites": [["Eu", "2a", 0, 0.1345, 0], ["Eu", "2b", 0.5, 0.381, 0.3579], ["Pd", "2a", 0, 0.3516, 0.6468], ["Zn", "2b", 0.5, 0.1345, 0.708]], "relaxed_in": "r²SCAN", "starting_structure": "a guess, made by putting other elements into another crystal's structure, and relaxing or resizing it with learned potentials"}, "ground_state": {"method": "r²SCAN", "program": "dft", "energy_above_hull_meV_per_atom": 0}, "notes_on_the_results": {"notes": ["By their coarse meshes of k-points, the list's energies can be several meV off.", "This is the lowest state found from 18 collinear starts. The list's distances and energies, per Eu, are from rougher runs with fewer k-points, on the structure relaxed from parallel spins. With the two compared states relaxed and with the full k-points, the best other state lies 14.8 meV per Eu higher. The list leaves out further states, from +23 up."]}}